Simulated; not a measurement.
{"reaction": "VOCl3 + N2H4 → VO(NH2NH)Cl2 + HCl", "what": "Protolysis in the gas: the NH2NH of N2H4 takes the place of Cl on V, and that leaves with its H.", "about": "One reaction of two uncharged molecules in the gas. The first is a precursor for atomic layer or chemical vapour deposition, a fragment of one or the product of its earlier exchanges, and the other a co-reactant, etchant, by-product or radical that it may meet. Such reactions run where doses overlap, and are only analogues of those on a surface. The reaction was listed by rule, so the same pair may react faster in another way, and its molecules may never have been made. Each is taken as a monomer, though some, such as BH3 and many of Al's, dimerise. Formulas show which atoms are joined, and no multiple bonds.", "method": {"program": "PySCF 2.15.1, in Gaussian basis sets with density fitting. Elements beyond Kr have scalar-relativistic core potentials, and lighter ones no relativity.", "search": "The learned potential OrbMol-v2 searched each molecule's shapes, conformers and spins. It sought the path from random guesses with the bonds half made, and by drawing the free molecules together, and followed each saddle down on both sides. Isomers of one complex are taken to interconvert freely.", "structures": "The lowest few forms of each molecule and the lowest path's saddles were relaxed in ωB97X-D3(BJ), in def2-TZVP with def2-SVP on C and H. So were that path's intermediates, and the reactants' complex and the deepest one where the potential binds them by over 34 kJ/mol, in one whole spin. That functional also gave the harmonic vibrations (by finite differences), the dipoles, the Mayer bond orders and the Hirshfeld charges, whose free atoms are spherical, spin-restricted Hartree–Fock ones.", "energies": "Single points on those structures in def2-TZVPD, with no counterpoise correction. ωB97M-V is the main method, and each molecule has the spin that is lowest in it. Open shells are unrestricted, and so is a singlet saddle, pair's complex or molecule with a partly filled d shell, where ωB97X-D3(BJ) finds that lower. Those states were tested for stability only in that functional, from which the others start. The d⁰ molecules of Cr, Ru and Os were tested too, unless a doubt says otherwise, but are taken as open shells only where all four functionals prefer that by 8 kJ/mol or more, since exact exchange favours it. Other singlet molecules are restricted and untested. r²SCAN has no exact exchange, and usually puts barriers too low. Spin–orbit coupling is left out, but for the levels of free O, OH and halogen atoms, which are from separate first-order PBE0 runs in our DFT code.", "CCSD(T)": "On restricted Hartree–Fock orbitals with a frozen core, in def2-TZVPP, plus MP2's change on going to def2-QZVPP. It isn't extrapolated to a complete basis. Transition metals' outer s and p shells, and the d shells of Ga to Br and In to I, are correlated in these valence bases with no counterpoise correction, which overbinds their saddles and complexes (by up to 26 kJ/mol, or 39%, in a few tests in MP2).", "thermal_terms": "Ideal gases at 1 bar, of rigid rotors with unscaled harmonic vibrations, each in one conformer. The entropy of modes under about 100 cm⁻¹ is damped by Grimme's formula. All the methods share these terms.", "rates": "Transition-state theory from the free reactants over each saddle, with Eckart's tunnelling. That is in series with their meeting, as hard spheres 5 Å across, and with the products' parting, by detailed balance with such a meeting (or for a single product, with its falling apart at kT/h). They're forward rates, in the limit of high pressure, with any complex in a steady state. An error of 10 kJ/mol changes one eightfold at 300 °C. The shared entropies' error can be tenfold too, and isn't in the spread."}, "known_errors": ["Against measurements on small molecules, ωB97M-V missed three of our five marks. Its reaction enthalpies are off by 7 kJ/mol on average (8%) in 27 cases with no transition metal, which passed, and by 20 (24%) in 14 with one, which missed. Its 16 rates of abstraction are off threefold on average, which passed. Its 12 other rates are off twentyfold, and their changes between like cases by 106%, which missed. The worst are its only two of transition metals: Ti(NMe2)4 with NH3 is ten million times too slow, for no known reason, and Fe(CO)4 with H2, which changes spin, 20,000 times too fast. Its 20 activation energies are off by 7 kJ/mol (42%), which missed. In that order CCSD(T), which lacks that Ti case, is off by 6%, 16%, elevenfold, eightfold and 21%. Four more cases have no calculated rate. Nearly all the rates are of silanes and germanes, and none is of Mo, W, Ru, Rh or Ir, nor of an exchange between centres, a silylation, an addition to an oxo or a transfer of O.", "In 47 random cases with a rate, most of them small, a separate search from other random starts gave one over ten times higher in 1 (2%), by 300,000 times, and over ten times lower in 2.", "DFT refines only the potential's lowest saddle for a stage, unless that fails. "], "molecules": {"VOCl3": {"spin": "singlet", "reacting_bonds": ["V–Cl 2.12 Å, order 1.12"], "charges_e": ["V +0.45"], "dipole_D": 0.34, "symmetry_number": 3}, "N2H4": {"spin": "singlet", "reacting_bonds": ["H–N 1.02 Å, order 0.99"], "dipole_D": 2.04, "symmetry_number": 2}, "VO(NH2NH)Cl2": {"spin": "singlet", "reacting_bonds": ["V–N 1.90 Å, order 0.99; summed over that group's 2 donor atoms, 1.55"], "charges_e": ["V +0.43"], "dipole_D": 6.15, "symmetry_number": 1}, "HCl": {"spin": "singlet", "reacting_bonds": ["H–Cl 1.28 Å, order 0.99"], "dipole_D": 1.26, "symmetry_number": 1}}, "reaction_enthalpy_at_298_K_kJ_mol": {"ωB97M-V": -22.3, "PW6B95-D3(BJ)": -16.2, "PBE0-D3(BJ)": -16.9, "r²SCAN-D4": -15.2, "CCSD(T)": -24.7, "range": "9.5 kJ/mol, 50% of their mean size", "signs": "agree"}, "of_which_zero_point_kJ_mol": -9.5, "reaction_entropy_at_298_K_J_mol_K": -18.7, "ωB97M-V_reaction_free_energy_at_1_bar_kJ_mol": {"100 °C": -15.4, "200 °C": -13.7, "300 °C": -12.3, "400 °C": -11.0}, "paths": [{"whole_spin": "singlet", "tries": 232, "path": "The lowest found. A lower one may exist.", "stages": [{"saddle_between": "the reactants' complex and the products' complex, by descents in DFT", "imaginary_mode_cm-1": "32i", "enthalpy_over_the_free_reactants_at_298_K_kJ_mol": {"ωB97M-V": -17.9, "PW6B95-D3(BJ)": -14.4, "PBE0-D3(BJ)": -26.4, "r²SCAN-D4": -27.6, "CCSD(T)": -18.5, "range": "13.2 kJ/mol, 63% of their mean size", "signs": "agree"}, "of_which_zero_point_kJ_mol": 2.6, "entropy_at_298_K_J_mol_K": -183.6, "parting": ["V–Cl 3.52 Å, order 0.07", "H–N 1.07 Å, order 0.78"], "forming": ["V–N 2.01 Å, order 0.65; summed over that group's 2 donor atoms, 1.30", "H–Cl 1.95 Å, order 0.27"], "other_bonds_between_the_two": ["Cl–H 1.96 Å, order 0.27"], "charge_on_the_first_reactants_atoms_e": -0.48, "structure_Å": "V 0.00 0.00 0.00; Cl -1.62 -0.03 -1.42; Cl 2.11 -1.03 -2.62; Cl 1.00 1.90 -0.07; O -0.59 -0.18 1.40; N 0.63 -1.86 -0.39; H 0.90 -1.98 -1.42; H 0.35 -2.67 0.15; N 1.67 -1.09 0.15; H 2.33 -0.93 -0.68; H 2.05 -1.42 1.03"}], "lowest_complexes_found": [{"what": "the reactants' complex", "enthalpy_over_the_free_reactants_at_298_K_kJ_mol": {"ωB97M-V": -70.3, "PW6B95-D3(BJ)": -69.5, "PBE0-D3(BJ)": -73.3, "r²SCAN-D4": -77.1, "range": "7.6 kJ/mol, 10% of their mean size", "signs": "agree"}, "entropy_at_298_K_J_mol_K": -158.8, "parting": ["V–Cl 2.21 Å, order 0.98", "H–N 1.02 Å, order 0.97"], "forming": ["V–N 2.18 Å, order 0.55; summed over that group's 2 donor atoms, 0.60", "H–Cl 2.52 Å, order 0.04"], "charge_on_the_first_reactants_atoms_e": -0.29}]}], "rates": {"°C": [100, 200, 300, 400], "log10_rate_constant_cm3_per_molecule_and_s": {"ωB97M-V": [-13.5, -13.9, -14.1, -14.3], "PW6B95-D3(BJ)": [-14.0, -14.3, -14.4, -14.5], "PBE0-D3(BJ)": [-12.3, -13.0, -13.4, -13.6], "r²SCAN-D4": [-12.2, -12.8, -13.2, -13.5], "CCSD(T)": [-13.4, -13.8, -14.1, -14.2], "range": [1.8, 1.5, 1.2, 1.0]}, "ωB97M-V_log10_chance_per_collision": [-4.2, -4.6, -4.8, -5.0], "ωB97M-V_limited_at_300_°C_by": "a saddle", "ωB97M-V_tunnelling_factor_at_the_highest_saddle": [1.0, 1.0, 1.0, 1.0]}, "doubts": ["Some of these results are doubtful; see the notes after them."], "notes_on_the_results": {"doubts": ["Its highest saddle lies below the free reactants in electronic energy, where transition-state theory overstates the rate. No barrier was sought on the way into the complex before it."]}, "run_times": ["search over shapes, conformers and spins, with the learned potential OrbMol-v2, 4 runs (2 to 9 atoms): 10 to 28 s each on 4 vCPUs (AMD EPYC, Intel Xeon).", "ωB97X-D3(BJ) relaxations and vibrations, and single points in four functionals, in PySCF, 2 runs (5 to 9 atoms): 162 to 779 s each on 8 vCPUs (AMD EPYC, Intel Xeon).", "ωB97X-D3(BJ) relaxations and vibrations, and single points in four functionals, in PySCF, 2 runs (2 to 6 atoms): 8 to 35 s each on 4 vCPUs (AMD EPYC).", "search for a reaction's path, with the learned potential OrbMol-v2, 2 runs (11 atoms): 221 to 450 s each on 16 vCPUs (AMD EPYC).", "ωB97X-D3(BJ) saddle search and vibrations, and single points in four functionals, in PySCF (11 atoms): 1,675 s on 8 vCPUs (Intel Xeon).", "ωB97X-D3(BJ) relaxation of a complex, its vibrations, and single points in four functionals, in PySCF (11 atoms): 930 s on 8 vCPUs (AMD EPYC).", "CCSD(T) in a triple-zeta basis, and MP2 in that and a quadruple-zeta one, in PySCF, 2 runs (9 to 11 atoms): 1,130 to 4,015 s each on 16 vCPUs (AMD EPYC).", "CCSD(T) in a triple-zeta basis, and MP2 in that and a quadruple-zeta one, in PySCF (5 atoms): 396 s on 8 vCPUs (AMD EPYC).", "CCSD(T) in a triple-zeta basis, and MP2 in that and a quadruple-zeta one, in PySCF, 2 runs (2 to 6 atoms): 4 to 22 s each on 4 vCPUs (AMD EPYC)."]}